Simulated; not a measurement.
{"formula": "NaLa(NH2)4", "space_group": "Cc", "property": "orbital make-up of the electronic states", "method": {"name": "r²SCAN, with Löwdin's projections of the states", "program": "our DFT code", "known_error": "In our tests on 61 crystals, our DFT code and VASP agreed within 0.05 eV on a centre and 1 point on a share nine times in ten, but another choice of orbitals often changes a share by 10 to 60% of itself, and typically moves a centre by 0.1 eV, or by 0.3 for an early metal's d and 0.7 for a metal's p."}, "notes": ["Our DFT code projects the states on free atoms' orbitals, made orthogonal by Löwdin's method, and our own script averages over energy, so counts and shares are approximate.", "A shell's centre is the mean energy of the middle 80% of its filled states, over all its element's atoms, and its marks are the means around their 10% and 90% points. Its count includes its share of the bonds, so a formally empty shell has one too.", "What a shell has below the lowest energy that is counted, as in the 2s bands of N, O and F, is left out, so its count can be short.", "Energies are from the valence-band top, and states are counted down to −12 eV. A shell may have gaps between its marks, so its centre is a mean and needn't be a level. Weight in a distant band can pull a mark far out, and the centre too.", "The shares of the highest filled and the lowest empty state are means over any states that are degenerate with them. Those within 0.3 eV can differ, since a flatter band nearby can outweigh that state.", "The d shell of La is wide enough to take in part of the neighbours' states, so its weight in the filled states can be too high.", "The f shell of La is empty in the free atom, so its count is mixed in from other states, and its weight in the filled states depends much on the projection.", "The remaining notes are on the crystal's structure and ground state.", "The gap in r²SCAN is typically 20 to 30% too narrow, by our tests."], "caution": "Some of these results are doubtful; see the notes after them.", "structure": {"cell": {"a": 7.217, "b": 15.519, "c": 6.303, "beta": 123.68}, "sites": [["Na", "4a", 0, 0.0598, 0], ["La", "4a", 0.0027, 0.1744, 0.4949], ["N", "4a", 0.2343, 0.0584, 0.4951], ["N", "4a", 0.2684, 0.3046, 0.5151], ["N", "4a", 0.2541, 0.4303, 0.0162], ["N", "4a", 0.2615, 0.1928, -0.0238], ["H", "4a", 0.1426, 0.3428, 0.3803], ["H", "4a", 0.1722, 0.4668, 0.8538], ["H", "4a", 0.1286, 0.4139, 0.0379], ["H", "4a", 0.1872, 0.2181, 0.0606], ["H", "4a", 0.3225, 0.2721, 0.4185], ["H", "4a", 0.3001, 0.0173, 0.4273], ["H", "4a", 0.3657, 0.067, 0.6799], ["H", "4a", 0.3802, 0.152, 0.1103]], "relaxed_in": "r²SCAN", "starting_structure": "a guess, made by putting other elements into another crystal's structure, and relaxing or resizing it with learned potentials"}, "values": {"filled_shells": {"La 5d": {"electrons_per_atom": 1.2, "centre_eV": -2.36, "lower_mark_eV": -4.6, "upper_mark_eV": -0.6}, "La 4f": {"electrons_per_atom": 0.2, "centre_eV": -1.36, "lower_mark_eV": -3.7, "upper_mark_eV": -0.3}, "N 2p": {"electrons_per_atom": 4.3, "centre_eV": -2.76, "lower_mark_eV": -6.2, "upper_mark_eV": -0.3}, "H 1s": {"electrons_per_atom": 0.4, "centre_eV": -5.68, "lower_mark_eV": -6.6, "upper_mark_eV": -2.9}}, "shares_within_0.3_eV_of_the_valence_band_top_percent": {"N 2p": 92, "La 5d": 2, "La 4f": 1, "the rest": 4}, "shares_within_0.3_eV_of_the_conduction_band_bottom_percent": {"H 1s": 21, "N 2p": 7, "La 5d": 1, "La 4f": 1, "the rest": 71}, "shares_of_the_highest_filled_state_percent": {"N 2p": 94, "La 4f": 1, "La 5d": 1, "the rest": 4}, "shares_of_the_lowest_empty_state_percent": {"H 1s": 20, "N 2p": 4, "the rest": 75}}, "ground_state": {"method": "r²SCAN", "program": "our DFT code", "energy_above_hull_meV_per_atom": 0, "magnetic_order": "none"}, "notes_on_the_results": {"notes": ["The rest of the states lies in shells that aren't named, such as most elements' outer s, or in no orbital, as between the atoms. At the conduction-band bottom it is so large that the named shells are a poor description. Most metals' empty p shells aren't projected on, so their neighbours' counts and shares take in part of that weight."]}, "run_times": {"this_property": ["Our DFT code, r²SCAN single point with density of states (28 atoms, 5×5×5 k-mesh, 10×10×10 k-mesh for the density of states): 2.6 min on 16 vCPUs (Intel Xeon)."]}}